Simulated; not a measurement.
{"material": "Fm-3m NdSe(100) on F-43m ScNiSb(100)", "family": "metals on semiconductors and insulators", "design": {"substrate": "ScNiSb", "film": "NdSe", "fit": 1}, "method": "One abrupt interface between two stoichiometric slabs in vacuum, at 0 K, with the film strained to the substrate. Indices are on the axes of each space group's standard setting. Each crystal was relaxed beforehand in r²SCAN+rVV10 in VASP. The learned potential PET-MAD ranked its faces and endings, and with D3 chose the arrangement, and but for magnetic metals and some other magnets set the film's thinning and inner displacements and each slab's far face, which DFT holds as they are. r²SCAN+rVV10 in our DFT code (PAW, 480 eV, dipole correction) relaxed up to 6 Å on each side of the interface, and the same atoms of each slab alone, for up to three pairs of endings. The values are those of the pair with the highest work of separation less the cost of its two cuts, which is the potential's less what the bare slabs gain in DFT. Band edges are those of the unstrained bulk crystals in HSE06, plus any spin–orbit shift from r²SCAN in VASP, lined up by the atoms' potentials in each slab's middle, and followed to the interface along any field there.", "check_against_measurements": {"summary": "The barriers were compared with published measurements on 249 pairs, whatever face was measured and with a pair's two barriers related by its measured gap, and were 0.45 eV off for electrons and 0.53 for holes (root mean square), with the largest misses on wide gaps. Their differences between two substrates under one metal beat predicting none, though for electrons only narrowly without the gaps of over 5 eV, but those between two metals on one substrate didn't: they were 0.44 eV off against 0.38, though 70% of those measured at 0.2 eV or more had the right sign. The works were compared with those of 62 pairs, mostly from liquid drops on ceramics or glass and then raised by 28% (the median by which the solid metals' calculated surface energies exceed their liquids' measured surface tensions), and were 0.76 J/m² too high on average, most of all on nitrides, SiC and diamond, and their differences were worse than predicting none (1.04 against 0.54 J/m²). The dipole is unchecked. Where two metals' barriers were calculated to differ by 0.65 eV or more, the measured difference was typically a third of that, so a ranking of metals is the calculation's, and may not hold in real contacts. The 25 electron barriers that were calculated at 0.6 eV or less, with 1.5 eV or more for holes, were 0.5 eV too low on average. About a fifth of the library was added after this comparison: most of its magnets, ordered alloys and semimetals, every crystal of over 24 atoms, and those with Pr, Nd or a noble gas. Eleven electron barriers with those metals, seven of them Cr's, were then 0.77 eV off, or 0.43 without Cr on BN, which was 2.2 eV too low. Three more were stopped unfinished.", "properties": {"electron barrier": {"bar": "missed, with an error in a change of substrate of 0.63 eV, against a bar of 0.40 and 1.31 for predicting no change", "least_change_taken_as_resolved": "0.65 eV"}, "hole barrier": {"bar": "missed, with an error in a change of substrate of 0.80 eV, against a bar of 0.40 and 1.71 for predicting no change", "least_change_taken_as_resolved": "0.8 eV"}}, "failed": {"a barrier's change between two metals on one substrate": "an error of 0.44 eV, against a bar of 0.40 and 0.38 for predicting no change", "work of separation": "an error in a change of 1.04 J/m², against a bar of 0.45 and 0.54 for predicting no change"}}, "warnings": ["The 4f electrons of Nd are held in the core, as for a trivalent atom, by pslibrary's PAW files with an added f projector that was set by agreement with VASP.", "Nothing tests how far the two crystals would react in time, or whether this interface could be grown. Other faces, endings or oxygen contents can give very different values."], "caution": "Some of these results are doubtful; see the notes after them.", "substrate": {"formula": "ScNiSb", "space_group": "F-43m", "lattice_lengths_A": [6.066, 6.066, 6.066], "face": "(100)", "cells_in_the_ending": 2, "outer_planes_before_relaxing": "Ni, Sc₂Sb₂ at 1.5 Å", "on_the_relaxed_bare_face": "each element's outermost atom lies at a depth of 0.0 Å for Ni, 1.1 Å for Sb and 1.2 Å for Sc", "hse06_gap_eV": 0.36, "r2scan_rvv10_gap_without_spin_orbit_coupling_eV": 0.35, "spin_orbit_coupling_included": true, "bare_ionisation_energy_eV": 3.83, "bare_electron_affinity_eV": 3.47}, "film": {"formula": "NdSe", "space_group": "Fm-3m", "lattice_lengths_A": [5.956, 5.956, 5.956], "face": "(100)", "cells_in_the_ending": 1, "outer_planes_before_relaxing": "NdSe, NdSe at 3.0 Å", "on_the_relaxed_bare_face": "each element's outermost atom lies at a depth of 0.0 Å for Se and 0.3 Å for Nd", "note": "The lattice lengths are the unstrained crystal's, and the bare levels the strained film's.", "bare_work_function_eV": 2.41}, "fit": "2 cells of NdSe(100) on 2 of ScNiSb(100), with [010] along [001], in 36.8 Å² and 64 atoms; the film is strained by +1.8% and +1.8% in the plane and −0.2% along its normal", "values": {"electron_barrier_eV": 0.11, "hole_barrier_eV": 0.25, "work_of_separation_J_per_m2": 2.03, "shortest_distance_across_A": 2.55, "interface_dipole_eV": -1.17}, "standard_errors": {"electron_barrier_eV": 0.2, "hole_barrier_eV": 0.2, "interface_dipole_eV": 0.2}, "definitions": {"electron_barrier_eV": "The substrate's conduction edge less the Fermi level.", "hole_barrier_eV": "The Fermi level less the substrate's valence edge.", "work_of_separation_J_per_m2": "The energy to part the interface into two relaxed slabs, with the film still strained.", "shortest_distance_across_A": "The shortest distance between an atom of the substrate and one of the film.", "interface_dipole_eV": "How far joining raises the film's levels against the substrate's, from where a common vacuum level puts them.", "standard_errors": "Rough allowances for tied endings, a field in a slab, charge in r²SCAN's bands or a semimetal's gap on the k-mesh. They aren't statistical, and leave out the method's own error."}, "search": ["the learned potential PET-MAD, with D3's dispersion, relaxed 32 placings, and has a work of separation of 1.88 J/m² for this one", "ScNiSb(100) is made neutral by a partly filled outer plane, and ends, before relaxing and in 2 cells of its face, in Ni, Sc₂Sb₂ at 1.5 Å", "NdSe ends, before relaxing and in one cell of its face, in NdSe, NdSe at 3.0 Å", "the potential has no spin, and was given La in place of Nd"], "other_endings": [], "bonding": "shortest distance across 2.55 Å (Se–Ni, the film's atom first); contacts within 1.17 times their covalent radii and 0.7 Å of both atoms' shortest: Se–Ni 5.4 per nm² at 2.55 Å, Se–Sc 5.4 per nm² at 2.83 Å, Nd–Ni 5.4 per nm² at 2.85 Å, Nd–Sb 5.4 per nm² at 3.17 Å", "structure": {"cell_A": [[4.289, 4.289, 0.0], [-4.289, 4.289, 0.0], [0.0, 0.0, 48.0]], "symbols": "Ni Sc Sb Sc Sb Ni Ni Sc Sb Sc Sb Ni Ni Sc Sb Sc Sb Ni Ni Sc Sb Sc Sb Ni Ni Sc Sb Sc Sb Ni Ni Sc Sb Sc Sb Ni Ni Sc Sb Sc Sb Ni Ni Sc Sb Sc Sb Ni Nd Se Nd Se Nd Se Nd Se Nd Se Nd Se Nd Se Nd Se", "substrate_atoms": 48, "positions_from_the_learned_potential_A": [[0.0, 6.43, 6.67], [2.13, 2.14, 7.91], [-0.0, 4.22, 7.79], [-2.14, 2.14, 7.91], [-0.0, 0.06, 7.78], [-2.14, 4.29, 9.4], [2.15, 4.29, 9.4], [0.0, 8.58, 10.87], [-2.14, 2.14, 10.9], [-0.0, 4.29, 10.87], [2.14, 2.14, 10.9], [-0.0, 6.43, 12.38], [-0.0, 2.14, 12.38], [2.14, 2.14, 13.9], [0.0, 4.29, 13.9], [-2.14, 2.14, 13.9], [-4.29, 4.29, 13.9], [-2.14, 4.29, 15.42], [2.14, 4.29, 15.42], [-4.29, 4.29, 16.93], [-2.14, 2.14, 16.93], [0.0, 4.29, 16.93], [-2.14, 6.43, 16.93], [-0.0, 6.43, 18.45], [0.0, 2.14, 18.45], [-2.14, 6.43, 19.96], [0.0, 4.29, 19.96], [-2.14, 2.14, 19.96], [0.0, 0.0, 19.96], [-2.14, 4.29, 21.48], [2.14, 4.29, 21.48], [-4.29, 4.29, 23.0], [-2.14, 2.14, 23.0], [0.0, 4.29, 23.0], [2.14, 2.14, 23.0], [0.0, 6.43, 24.51], [0.0, 2.14, 24.51], [2.14, 2.15, 25.99], [-0.0, 4.3, 26.03], [-2.14, 2.15, 25.99], [-0.0, 8.57, 26.03], [-2.14, 4.29, 27.5], [2.14, 4.29, 27.51], [-0.0, 8.48, 29.1], [-2.12, 2.15, 28.96], [-0.0, 4.39, 29.09], [2.11, 2.15, 28.96], [-0.0, 2.16, 30.42], [0.0, 4.29, 41.04], [-2.14, 6.43, 41.33], [-2.14, 6.43, 38.17], [0.0, 4.29, 38.14], [0.0, 4.27, 35.14], [-2.13, 6.43, 35.15], [-1.99, 6.43, 32.15], [-0.01, 4.15, 31.96], [-4.29, 4.29, 41.04], [-2.14, 2.14, 41.33], [-2.14, 2.14, 38.17], [-4.29, 4.29, 38.14], [0.0, 0.02, 35.13], [2.13, 6.44, 35.15], [1.99, 6.43, 32.15], [-0.01, 0.14, 31.96]], "relaxed_positions_A": [[0.0, 6.43, 6.67], [2.13, 2.14, 7.91], [-0.0, 4.22, 7.79], [-2.14, 2.14, 7.91], [-0.0, 0.06, 7.78], [-2.14, 4.29, 9.4], [2.15, 4.29, 9.4], [0.0, 8.58, 10.87], [-2.14, 2.14, 10.9], [-0.0, 4.29, 10.87], [2.14, 2.14, 10.9], [0.0, 6.43, 12.38], [0.0, 2.14, 12.38], [2.14, 2.14, 13.9], [0.0, 4.29, 13.9], [-2.14, 2.14, 13.9], [-4.29, 4.29, 13.9], [-2.14, 4.29, 15.42], [2.14, 4.29, 15.42], [-4.29, 4.29, 16.93], [-2.14, 2.14, 16.93], [0.0, 4.29, 16.93], [-2.14, 6.43, 16.93], [0.0, 6.43, 18.45], [0.0, 2.14, 18.45], [-2.14, 6.43, 19.96], [0.0, 4.29, 19.96], [-2.14, 2.14, 19.96], [0.0, 0.0, 19.96], [-2.14, 4.29, 21.48], [2.14, 4.29, 21.48], [-4.29, 4.29, 23.0], [-2.14, 2.14, 23.0], [0.0, 4.29, 23.0], [2.14, 2.14, 23.0], [0.0, 6.43, 24.51], [0.0, 2.14, 24.51], [2.14, 2.14, 26.01], [-0.0, 4.29, 26.05], [-2.14, 2.14, 26.01], [-0.0, 8.57, 26.05], [-2.14, 4.29, 27.53], [2.14, 4.29, 27.53], [-0.0, 8.46, 29.17], [-2.1, 2.14, 28.99], [-0.0, 4.41, 29.17], [2.1, 2.14, 28.99], [-0.0, 2.15, 30.45], [-0.0, 4.29, 40.88], [-2.15, 6.43, 41.18], [-2.14, 6.43, 38.02], [-0.0, 4.29, 37.98], [-0.0, 4.29, 35.01], [-2.15, 6.43, 35.08], [-2.0, 6.43, 32.15], [-0.0, 4.18, 31.99], [-4.29, 4.29, 40.88], [-2.15, 2.14, 41.18], [-2.14, 2.14, 38.02], [-4.29, 4.29, 37.98], [-0.0, -0.0, 35.01], [2.15, 6.43, 35.08], [2.0, 6.43, 32.15], [-0.0, 0.11, 31.99]], "largest_force_eV_per_A": 0.032}, "notes_on_the_results": {"known_limit": "Against measurements of liquid metals on crystals with a gap, this method's works of separation did worse than predicting no change. They are those of ideal, clean faces, and can be many times the measured ones, above all on diamond, SiC and nitrides. Our DFT code often warns that a k-mesh, which is shifted off Γ, lacks the crystal's symmetry. For 107 bulk crystals with that warning, the HSE06 gaps were within 0.1 eV of VASP's. Its effect on the slabs is untested. ", "warnings": ["Alone, the slab of ScNiSb has states deep in its gap, as a face that isn't fully reconstructed does. Its bare levels, the dipole and the work may therefore be far from a real surface's, and so may the line-up where the crystals hardly bond.", "The Fermi level has reached r²SCAN's own conduction band, whose carriers hold it back, so the barriers are less sure. The edges are read just behind the relaxed atoms."]}, "run_times": ["structure search with the learned potential PET-MAD and D3 (64 atoms): 138 s on 16 vCPUs (AMD EPYC).", "r²SCAN+rVV10 potentials and edges of a bulk crystal in our DFT code (3 atoms): 5 s on 16 vCPUs (AMD EPYC).", "HSE06 band edges of a bulk crystal in our DFT code (3 atoms): 17 s on 16 vCPUs (AMD EPYC).", "r²SCAN+rVV10 relaxation of a slab in our DFT code, 3 runs (16 to 64 atoms): 40 to 359 s each on 16 vCPUs (Intel Xeon).", "r²SCAN+rVV10 single point of a slab in our DFT code, 3 runs (16 to 64 atoms): 17 to 270 s each on 16 vCPUs (Intel Xeon)."]}